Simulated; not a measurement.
{"material": "amorphous Sb₂₀Ge₁₁Se₅₁.₁S₁₇.₉", "family": "chalcogenide glasses", "design": {"Ge": 11, "As": 0, "Sb": 20, "Si": 0, "Ga": 0, "chalcogens": {"Se": 74, "S": 26}}, "nominal_atomic_percent": {"Sb": 20, "Ge": 11, "Se": 51.06, "S": 17.94}, "method": "One small cell of this glass. Two learned potentials were used, both NEPs fitted to r²SCAN-D3. The second is the first, fitted further with 1,739 structures of Sb with S, Se or Te. The second quenched this cell from the melt, at the density of its own larger glasses. The first's quench, which is also among the runs, only gave the glass's own record its density. r²SCAN-D3 in the DFT code relaxed the atoms without spin, with the volume held, and HSE06 was run on the result. A gap lies between a cell's highest filled and lowest empty levels at Γ. The gap without tail states leaves about four orbitals per hundred atoms out of each band. The formation energy is from the elements' crystals, with no correction. The quench is many orders of magnitude faster than any real melt's, and the glass has no hydrogen or pores, so a deposited film may be denser or lighter. This composition may crystallise or unmix when it is really melted. The potentials' structures are approximate, which can leave the gaps a little too narrow, and the second's haven't been compared with measurements.", "check_against_measurements": "None of these values has been checked against measurements.", "atoms_in_the_cell": {"Ge": 9, "S": 14, "Sb": 16, "Se": 41}, "shows_crystalline_order": false, "formation_energy_ev_per_atom": -0.143, "r2scan_gap_ev": null, "r2scan_gap_without_tail_states_ev": 1.75, "hse06_gap_ev": null, "hse06_gap_without_tail_states_ev": 2.272, "relaxation": {"converged": true, "largest_force_left_ev_per_angstrom": 0.032}, "structure_from_the_learned_potential": {"cubic_cell_side_angstrom": 13.523, "positions_angstrom": {"Ge": [[8.204, 4.031, 0.86], [7.026, 0.608, 6.229], [10.009, 7.149, 8.423], [5.978, 10.709, 3.592], [7.677, 3.525, 4.051], [5.151, 12.51, 6.341], [8.682, 10.921, 2.559], [0.687, 3.048, 3.584], [0.168, 8.255, 2.13]], "S": [[13.13, 4.973, 3.154], [6.712, 11.291, 1.573], [13.16, 5.588, 7.863], [12.548, 7.781, 0.277], [10.703, 2.693, 9.227], [8.364, 8.206, 7.333], [9.512, 13.336, 11.445], [1.645, 9.917, 1.975], [1.369, 8.526, 9.187], [8.616, 5.974, 13.381], [2.518, 3.2, 2.248], [11.305, 8.721, 9.398], [8.146, 2.232, 13.063], [6.886, 9.139, 12.448]], "Sb": [[7.958, 1.027, 9.85], [12.386, 0.239, 10.574], [1.48, 11.65, 9.464], [5.334, 7.449, 5.73], [0.514, 11.081, 3.819], [3.139, 5.226, 12.447], [6.019, 1.524, 0.672], [6.363, 6.965, 0.074], [0.212, 8.459, 6.486], [0.175, 6.545, 10.203], [10.646, 9.349, 13.438], [11.304, 0.533, 4.997], [2.263, 0.657, 12.986], [3.593, 8.5, 10.367], [7.547, 10.936, 8.984], [12.827, 2.562, 7.691]], "Se": [[11.896, 11.429, 0.972], [4.286, 12.24, 4.133], [13.003, 1.056, 3.045], [2.207, 4.934, 10.039], [1.773, 2.915, 5.757], [5.294, 10.402, 7.384], [12.09, 1.399, 12.889], [13.327, 11.495, 11.451], [10.846, 4.479, 10.5], [5.159, 8.494, 3.375], [8.001, 10.941, 4.844], [4.362, 2.026, 12.22], [9.707, 3.836, 2.654], [3.456, 11.019, 11.017], [6.163, 12.722, 10.253], [10.126, 12.688, 1.898], [7.07, 8.652, 10.301], [6.004, 3.91, 1.909], [2.632, 7.807, 12.678], [4.38, 1.92, 8.443], [1.89, 10.348, 5.901], [3.315, 0.197, 7.273], [11.315, 3.006, 5.635], [9.431, 8.723, 2.12], [1.475, 0.77, 10.087], [6.192, 2.669, 7.158], [12.866, 13.512, 7.023], [2.462, 5.166, 6.054], [3.024, 1.061, 2.102], [9.798, 11.333, 10.626], [8.923, 0.005, 7.593], [4.417, 5.202, 4.764], [11.293, 6.095, 6.748], [1.349, 6.208, 2.514], [7.762, 1.017, 3.99], [11.922, 9.976, 7.672], [5.573, 5.562, 11.574], [12.36, 8.992, 4.049], [7.865, 6.78, 5.661], [0.538, 2.628, 13.121], [8.898, 5.641, 9.839]]}}, "structure_relaxed_by_dft": {"cubic_cell_side_angstrom": 13.523, "positions_angstrom": {"Ge": [[8.153, 3.896, 0.884], [6.991, 0.674, 6.159], [10.057, 7.284, 8.323], [5.875, 10.555, 3.364], [7.86, 3.508, 4.151], [5.202, 12.455, 6.288], [8.611, 10.888, 2.209], [0.762, 3.411, 3.685], [0.342, 8.633, 2.436]], "S": [[13.214, 5.409, 3.827], [6.551, 11.128, 1.305], [13.103, 5.559, 7.652], [12.838, 7.799, 0.712], [10.36, 2.636, 9.133], [8.448, 8.266, 7.132], [9.718, 13.214, 11.146], [1.94, 10.116, 1.986], [1.562, 8.404, 8.983], [8.39, 5.792, 13.255], [2.507, 3.711, 2.279], [11.357, 8.875, 9.262], [7.933, 2.038, 13.239], [6.336, 8.726, 12.084]], "Sb": [[7.823, 0.835, 9.866], [12.636, 0.197, 10.474], [1.646, 11.454, 9.674], [4.822, 7.859, 5.982], [1.387, 11.531, 3.949], [2.988, 4.755, 12.027], [5.853, 1.413, 1.103], [6.052, 6.528, 13.22], [0.061, 8.752, 6.269], [0.193, 6.569, 9.93], [11.11, 9.39, 13.294], [11.379, 0.781, 4.683], [2.208, 0.635, 13.394], [3.68, 8.308, 10.476], [8.044, 10.748, 9.357], [12.51, 2.561, 7.716]], "Se": [[11.983, 11.542, 0.998], [4.366, 12.316, 3.989], [13.098, 1.502, 2.864], [1.876, 4.583, 9.687], [1.866, 2.916, 5.775], [5.802, 10.372, 7.139], [12.178, 1.424, 12.766], [13.086, 11.284, 11.227], [10.88, 4.198, 10.6], [5.027, 8.365, 3.435], [7.949, 10.772, 4.504], [4.426, 1.604, 12.443], [9.764, 3.864, 2.558], [3.362, 10.691, 11.433], [6.183, 12.412, 10.097], [9.989, 12.685, 1.459], [7.123, 8.373, 10.001], [6.053, 3.903, 2.076], [2.384, 7.266, 12.48], [4.379, 1.714, 8.364], [2.176, 10.283, 6.047], [3.27, 13.489, 7.216], [11.122, 3.178, 5.589], [9.45, 8.779, 1.667], [1.769, 0.515, 10.433], [5.809, 2.669, 6.74], [12.831, 0.104, 6.76], [2.669, 5.049, 6.225], [3.158, 1.597, 2.405], [8.943, 11.27, 11.856], [8.832, 0.066, 7.53], [4.635, 5.371, 4.91], [11.356, 6.411, 6.557], [1.405, 6.848, 3.638], [7.874, 1.018, 3.995], [11.894, 10.289, 7.639], [5.409, 5.168, 11.122], [12.555, 9.938, 4.056], [7.03, 6.566, 6.462], [0.609, 2.667, 13.114], [9.338, 5.941, 10.145]]}}, "notes_on_the_results": {"why_null": "Values of r2scan_gap_ev and hse06_gap_ev that aren't known to be sound are left out."}, "run_times": ["the first learned potential's quench at 0.5 K/ps in LAMMPS, 4 melts to a run, 4 runs (399 to 401 atoms): 4,835 to 5,398 s each on 4 vCPUs (Intel Xeon).", "the second learned potential's quench at 0.5 K/ps in LAMMPS, 16 melts to a run: 5,104 s on 16 vCPUs (Intel Xeon).", "the second learned potential's quench of small cells in LAMMPS, 6 cells to a run: 154 s on 8 vCPUs (AMD EPYC).", "r²SCAN-D3 relaxation of the atoms in the DFT code, 6 cells to a run: 513 s on 16 vCPUs (Intel Xeon).", "HSE06 single point, 6 cells to a run: 506 s on 16 vCPUs (Intel Xeon).", "r²SCAN-D3 single point, 6 cells to a run: 155 s on 16 vCPUs (AMD EPYC)."]}